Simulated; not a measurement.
{"formula": "TaPt4Be3", "space_group": "P4/mmm", "property": "Bader charges", "method": {"name": "r²SCAN, with Bader's analysis of the density", "program": "our DFT code", "known_error": "In our tests on over 100 crystals, our DFT code's and VASP's mean charges of an element differed by 0.01 e in the median, and by about 0.3 e at most, in perchlorates, where our DFT code's match a calculation with all the electrons."}, "notes": ["Sites are numbered by element in the order of the structure's list, and are given only where an element's atoms differ by 0.05 e or more.", "A Bader charge is not an oxidation state: in a salt it's usually smaller, and in an alloy it also counts how the atoms share the space.", "Our own script averages the atoms' charges, and gives any maximum of the density on a bond between two like atoms of a non-metal or metalloid to those atoms.", "Electrons between the atoms, as in an electride, count as an atom's unless the density has a maximum there.", "The values leave out spin–orbit coupling."], "structure": {"cell": {"a": 2.805, "c": 12.7}, "sites": [["Ta", "1a", 0, 0, 0], ["Pt", "2h", 0.5, 0.5, 0.1618], ["Pt", "2h", 0.5, 0.5, 0.388], ["Be", "1b", 0, 0, 0.5], ["Be", "2g", 0, 0, 0.2732]], "relaxed_in": "r²SCAN", "starting_structure": "a guess, made by putting other elements into another crystal's structure, and relaxing or resizing it with learned potentials"}, "values": {"mean_charges_e": {"Ta": 1.19, "Pt": -1.52, "Be": 1.63}, "charges_of_unlike_sites_e": {"Pt1": -1.42, "Pt2": -1.62}, "mean_basin_volumes_Å3": {"Ta": 13.4, "Pt": 20.2, "Be": 1.9}}, "ground_state": {"method": "r²SCAN", "program": "our DFT code", "energy_above_hull_meV_per_atom": 0, "magnetic_order": "none"}, "run_times": {"this_property": ["Our DFT code, r²SCAN single point with Bader charges (8 atoms, 900 k-points): 24 s on 4 vCPUs (AMD EPYC)."]}}